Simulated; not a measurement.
{"formula": "Y3VO7", "space_group": "C222_1", "property": "elastic stiffness", "method": {"name": "r²SCAN, from the stresses under small strains with the atoms relaxed, at 0 K", "program": "dft", "known_error": "In our tests of r²SCAN on semiconductors and insulators without moments, the bulk modulus was typically 6% from the measured one (167 crystals), and the shear modulus 4%, mostly too high (57)."}, "notes": ["The remaining notes are on the crystal's structure and ground state.", "The gap in r²SCAN is typically 20 to 30% too narrow, by our tests."], "caution": "Some of these results are doubtful; see the notes after them.", "structure": {"cell": {"a": 7.475, "b": 10.297, "c": 7.247}, "sites": [["Y", "4a", 0.05, 0, 0], ["Y", "8c", 0.2308, 0.2721, 0.7623], ["V", "4a", 0.5089, 0, 0], ["O", "4b", 0, 0.1292, 0.25], ["O", "4b", 0, 0.5578, 0.25], ["O", "4b", 0, 0.8596, 0.25], ["O", "8c", 0.164, 0.3763, 0.0478], ["O", "8c", 0.1975, 0.3767, 0.4792]], "relaxed_in": "r²SCAN", "starting_structure": "a guess, made by putting other elements into another crystal's structure, and relaxing or resizing it with learned potentials"}, "values": {"bulk_modulus_GPa": null, "shear_modulus_GPa": null, "young_modulus_GPa": null, "poisson_ratio": null, "elastically_stable": null, "elastic_constants_GPa": null, "density_g_per_cm3": 5.12}, "ground_state": {"method": "r²SCAN", "program": "dft", "energy_above_hull_meV_per_atom": 71, "magnetic_order": "none"}, "notes_on_the_results": {"notes": ["A strain of about 1% moves atoms by up to 0.19 Å, and that cell ends about 9 meV per atom below the relaxed crystal. So the crystal is unstable, or only a small barrier keeps it from a lower structure, and there are no reliable elastic constants. Atoms of the site V move furthest, one of them roughly along c, under the strain ε₃ = +1%, ε₆ = −1.5% (x along a and y in the plane of a and b).", "A linear fit to the stresses all the same gives, in GPa, C₁₁ = 211, C₁₂ = 82.8, C₁₃ = 103, C₂₂ = 284, C₂₃ = 112, C₃₃ = 276, C₄₄ = 108, C₅₅ = 93.2, C₆₆ = 26.6 (atoms relaxed under strains of about 1%, x along a and y in the plane of a and b). Hill's mean of those gives a bulk modulus of 150 GPa and a shear modulus of 68.5 GPa. These numbers may be far off, and don't count as results.", "That fit includes the lower structure's stress, so its numbers aren't this crystal's.", "The remaining notes are on the crystal's structure and ground state.", "An estimate puts this formula's other structure higher. It rests on a stored DFT result in the DFT code's r²SCAN+rVV10, shifted by a fit to the scale of the DFT code's r²SCAN. Only the shift depends on a structure that a learned potential relaxed."]}, "run_times": {"this_property": ["r²SCAN relaxation in a fixed cell for the elastic constants, 6 runs (22 atoms, 60 k-points): from 23 s (5 steps) to 40 s (8 steps) on 16 vCPUs (AMD EPYC), summing to 3.2 min."]}}